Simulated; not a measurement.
{"series": "Adsorption of SiMe3F on bare oxides", "what_changes": "the oxide", "about": "These values are gathered from the members' own records, and the series may have further members that aren't given here. A pair of members is compared in the methods that have both. The methods disagree on it if two put it in opposite orders, each by more than any stated margin, and it's otherwise too close to tell if one is within that margin. Signs are counted likewise. A percentage is null where the mean size is within the margin. Agreement between methods doesn't show that they're right.", "quantities": [{"quantity": "adsorption energy, in eV", "methods_and_checks": ["Plane-wave PAW DFT, with one adsorbate in a periodic slab's cell. A learned potential proposed the poses, r²SCAN+rVV10 relaxed the best, and the other functionals took its lowest structure, which they relaxed again on metals and left as it was elsewhere, so another form may be lower in them. Each value is for the lowest structure found in which the adsorbate stays whole, counted from the clean slab and the free adsorbate, and is negative for binding. A member that reacted in every start, or in effect in its lowest structure, is missing. Reactions weren't searched for and no barrier was calculated, so a member with no remark on a lower product may be only metastable too. Members can also differ in their cell, as each one's coverage shows, and unlike surfaces in their slab's thickness and in how fully they're ended."], "members": [{"member": "bare α-Al₂O₃(0001)", "note": "0.7 per nm²; F bonded to the surface's Al at 1.85 Å; the search also met a lower product of a reaction, at -1.64 eV in r²SCAN+rVV10; its class is unchecked against measurements", "r²SCAN+rVV10": -1.39, "rev-vdW-DF2": -1.23, "RPBE-D3": -1.23, "HSE06-D3": -1.51, "ωB97M-V": -1.42}, {"member": "bare anatase TiO₂(101)", "note": "0.9 per nm²; F bonded to the surface's Ti at 2.21 Å; the search also met a lower product of a reaction, at -1.19 eV in r²SCAN+rVV10; its class is unchecked against measurements", "r²SCAN+rVV10": -0.92, "rev-vdW-DF2": -0.75, "RPBE-D3": -0.76, "HSE06-D3": -1.0, "ωB97M-V": -0.96}, {"member": "bare monoclinic ZrO₂(-111)", "note": "0.8 per nm²; F bonded to the surface's Zr at 2.34 Å; the search also met a lower product of a reaction, at -2.10 eV in r²SCAN+rVV10; its class is unchecked against measurements", "r²SCAN+rVV10": -1.05, "rev-vdW-DF2": -0.86, "RPBE-D3": -0.8, "HSE06-D3": -1.14, "ωB97M-V": -1.12}, {"member": "bare monoclinic HfO₂(-111)", "note": "0.8 per nm²; F bonded to the surface's Hf at 2.29 Å; the search also met a lower product of a reaction, at -2.20 eV in r²SCAN+rVV10; its class is unchecked against measurements", "r²SCAN+rVV10": -1.11, "rev-vdW-DF2": -0.88, "RPBE-D3": -0.79, "HSE06-D3": -1.16, "ωB97M-V": -1.16}], "agreement": {"margin": 0.05, "all methods": {"on_each_member's_sign": {"agree": 4, "disagree": 0}, "on_each_pair's_order": {"agree": 3, "disagree": 0, "too_close_to_tell": 3}}, "rev-vdW-DF2 against r²SCAN+rVV10": {"on_each_member's_sign": {"agree": 4, "disagree": 0}, "on_each_pair's_order": {"agree": 5, "disagree": 0, "too_close_to_tell": 1}, "mean_difference": 0.188, "mean_absolute_difference_as_percent_of_the_mean_size": 16.8, "mean_absolute_difference_in_changes_between_members_as_percent_of_their_mean_size": 15.6}, "RPBE-D3 against r²SCAN+rVV10": {"on_each_member's_sign": {"agree": 4, "disagree": 0}, "on_each_pair's_order": {"agree": 3, "disagree": 0, "too_close_to_tell": 3}, "mean_difference": 0.223, "mean_absolute_difference_as_percent_of_the_mean_size": 19.9, "mean_absolute_difference_in_changes_between_members_as_percent_of_their_mean_size": 38.8}, "HSE06-D3 against r²SCAN+rVV10": {"on_each_member's_sign": {"agree": 4, "disagree": 0}, "on_each_pair's_order": {"agree": 5, "disagree": 0, "too_close_to_tell": 1}, "mean_difference": -0.085, "mean_absolute_difference_as_percent_of_the_mean_size": 7.6, "mean_absolute_difference_in_changes_between_members_as_percent_of_their_mean_size": 15.0}, "ωB97M-V against r²SCAN+rVV10": {"on_each_member's_sign": {"agree": 4, "disagree": 0}, "on_each_pair's_order": {"agree": 5, "disagree": 0, "too_close_to_tell": 1}, "mean_difference": -0.0475, "mean_absolute_difference_as_percent_of_the_mean_size": 4.3, "mean_absolute_difference_in_changes_between_members_as_percent_of_their_mean_size": 8.8}}}]}